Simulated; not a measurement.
{"material": "P6₃/mmc RhTe(10-11) on Fmmm Cs₂P₃(001)", "family": "metals on semiconductors and insulators", "design": {"substrate": "Cs2P3", "film": "RhTe", "fit": 1}, "method": "One abrupt interface between two stoichiometric slabs in vacuum, at 0 K, with the film strained to the substrate. Indices are on the axes of each space group's standard setting. Each crystal was relaxed beforehand in r²SCAN+rVV10 in VASP. The learned potential PET-MAD ranked its faces and endings, and with D3 chose the arrangement, and but for magnetic metals and some other magnets set the film's thinning and inner displacements and each slab's far face, which DFT holds as they are. r²SCAN+rVV10 in our DFT code (PAW, 480 eV, dipole correction) relaxed up to 6 Å on each side of the interface, and the same atoms of each slab alone, for up to three pairs of endings. The values are those of the pair with the highest work of separation less the cost of its two cuts, which is the potential's less what the bare slabs gain in DFT. Band edges are those of the unstrained bulk crystals in HSE06, plus any spin–orbit shift from r²SCAN in VASP, lined up by the atoms' potentials in each slab's middle, and followed to the interface along any field there.", "check_against_measurements": {"summary": "The barriers were compared with published measurements on 249 pairs, whatever face was measured and with a pair's two barriers related by its measured gap, and were 0.45 eV off for electrons and 0.53 for holes (root mean square), with the largest misses on wide gaps. Their differences between two substrates under one metal beat predicting none, though for electrons only narrowly without the gaps of over 5 eV, but those between two metals on one substrate didn't: they were 0.44 eV off against 0.38, though 70% of those measured at 0.2 eV or more had the right sign. The works were compared with those of 62 pairs, mostly from liquid drops on ceramics or glass and then raised by 28% (the median by which the solid metals' calculated surface energies exceed their liquids' measured surface tensions), and were 0.76 J/m² too high on average, most of all on nitrides, SiC and diamond, and their differences were worse than predicting none (1.04 against 0.54 J/m²). The dipole is unchecked. Where two metals' barriers were calculated to differ by 0.65 eV or more, the measured difference was typically a third of that, so a ranking of metals is the calculation's, and may not hold in real contacts. The 25 electron barriers that were calculated at 0.6 eV or less, with 1.5 eV or more for holes, were 0.5 eV too low on average. About a fifth of the library was added after this comparison: most of its magnets, ordered alloys and semimetals, every crystal of over 24 atoms, and those with Pr, Nd or a noble gas. Eleven electron barriers with those metals, seven of them Cr's, were then 0.77 eV off, or 0.43 without Cr on BN, which was 2.2 eV too low. Three more were stopped unfinished.", "properties": {"electron barrier": {"bar": "missed, with an error in a change of substrate of 0.63 eV, against a bar of 0.40 and 1.31 for predicting no change", "least_change_taken_as_resolved": "0.65 eV"}, "hole barrier": {"bar": "missed, with an error in a change of substrate of 0.80 eV, against a bar of 0.40 and 1.71 for predicting no change", "least_change_taken_as_resolved": "0.8 eV"}}, "failed": {"a barrier's change between two metals on one substrate": "an error of 0.44 eV, against a bar of 0.40 and 0.38 for predicting no change", "work of separation": "an error in a change of 1.04 J/m², against a bar of 0.45 and 0.54 for predicting no change"}}, "known_limit": "Against measurements of liquid metals on crystals with a gap, this method's works of separation did worse than predicting no change. They are those of ideal, clean faces, and can be many times the measured ones, above all on diamond, SiC and nitrides. Our DFT code often warns that a k-mesh, which is shifted off Γ, lacks the crystal's symmetry. For 107 bulk crystals with that warning, the HSE06 gaps were within 0.1 eV of VASP's. Its effect on the slabs is untested.", "warnings": ["Nothing tests how far the two crystals would react in time, or whether this interface could be grown. Other faces, endings or oxygen contents can give very different values."], "caution": "Some of these results are doubtful; see the notes after them.", "substrate": {"formula": "Cs2P3", "space_group": "Fmmm", "lattice_lengths_A": [9.42, 9.976, 14.971], "face": "(001)", "cells_in_the_ending": 1, "outer_planes_before_relaxing": "Cs, P at 1.6 Å, P₂ at 2.7 Å (the cut goes through a plane of Cs₂, and leaves it partly filled, with Cs)", "on_the_relaxed_bare_face": "each element's outermost atom lies at a depth of 0.0 Å for Cs and 1.2 Å for P", "hse06_gap_eV": 1.39, "r2scan_rvv10_gap_without_spin_orbit_coupling_eV": 1.02, "spin_orbit_coupling_included": true, "bare_ionisation_energy_eV": 1.56, "bare_electron_affinity_eV": 0.17}, "film": {"formula": "RhTe", "space_group": "P6_3/mmc", "lattice_lengths_A": [4.006, 4.006, 5.693], "face": "(10-11)", "cells_in_the_ending": 1, "outer_planes_before_relaxing": "RhTe, Te at 0.5 Å, Rh at 1.7 Å, RhTe at 3.1 Å", "on_the_relaxed_bare_face": "each element's outermost atom lies at a depth of 0.0 Å for Te and 0.5 Å for Rh", "note": "The lattice lengths are the unstrained crystal's, and the bare levels the strained film's.", "bare_work_function_eV": 4.79}, "fit": "5 cells of RhTe(10-11) on 3 of Cs₂P₃(001), with [1-10-1] along [100], in 141.0 Å² and 170 atoms; the film is strained by +5.0% and +0.6% in the plane and −3.0% along its normal", "values": {"electron_barrier_eV": 1.33, "hole_barrier_eV": 0.06, "work_of_separation_J_per_m2": 0.39, "shortest_distance_across_A": 3.67, "interface_dipole_eV": 3.3}, "standard_errors": {"electron_barrier_eV": 0.2, "hole_barrier_eV": 0.2, "interface_dipole_eV": 0.2}, "definitions": {"electron_barrier_eV": "The substrate's conduction edge less the Fermi level.", "hole_barrier_eV": "The Fermi level less the substrate's valence edge.", "work_of_separation_J_per_m2": "The energy to part the interface into two relaxed slabs, with the film still strained.", "shortest_distance_across_A": "The shortest distance between an atom of the substrate and one of the film.", "interface_dipole_eV": "How far joining raises the film's levels against the substrate's, from where a common vacuum level puts them.", "standard_errors": "Rough allowances for tied endings, a field in a slab, charge in r²SCAN's bands or a semimetal's gap on the k-mesh. They aren't statistical, and leave out the method's own error."}, "search": ["the learned potential PET-MAD, with D3's dispersion, relaxed 32 placings of 2 pairs of endings, and has a work of separation of 0.47 J/m² for this one", "Cs₂P₃ ends, before relaxing and in one cell of its face, in Cs, P at 1.6 Å, P₂ at 2.7 Å (the cut goes through a plane of Cs₂, and leaves it partly filled, with Cs)", "RhTe ends, before relaxing and in one cell of its face, in RhTe, Te at 0.5 Å, Rh at 1.7 Å, RhTe at 3.1 Å"], "other_endings": [], "bonding": "shortest distance across 3.67 Å (Te–Cs, the film's atom first); contacts within 1.17 times their covalent radii and 0.7 Å of both atoms' shortest: Te–Cs 5.7 per nm² at 3.67–4.20 Å, Rh–Cs 0.7 per nm² at 4.21 Å", "structure": {"cell_A": [[-6.468, 6.849, 0.0], [-7.646, -13.698, 0.0], [0.0, 0.0, 48.0]], "symbols": "Cs P P P Cs Cs P P P Cs Cs P P P Cs Cs P P P Cs Cs P P P Cs Cs P P P Cs Cs P P P Cs Cs P P P Cs Cs P P P Cs Cs P P P Cs Cs P P P Cs Cs P P P Cs Cs P P P Cs Cs P P P Cs Cs P P P Cs Cs P P P Cs Cs P P P Cs Cs P P P Cs Rh Te Rh Te Rh Te Rh Te Rh Te Rh Te Rh Te Rh Te Rh Te Rh Te Rh Te Rh Te Rh Te Rh Te Rh Te Rh Te Rh Te Rh Te Rh Te Rh Te Rh Te Rh Te Rh Te Rh Te Rh Te Rh Te Rh Te Rh Te Rh Te Rh Te Rh Te Rh Te Rh Te Rh Te Rh Te Rh Te Rh Te Rh Te Rh Te Rh Te", "substrate_atoms": 90, "positions_from_the_learned_potential_A": [[-7.06, -3.42, 6.76], [-3.63, -3.42, 8.14], [-4.9, -2.09, 9.22], [-8.82, 2.09, 9.22], [-1.57, -1.41, 10.3], [-5.69, -5.44, 10.3], [-8.8, 2.1, 11.36], [-4.92, -2.1, 11.36], [-3.63, -3.42, 12.45], [-3.82, -6.85, 14.04], [-7.06, -3.42, 14.04], [-7.25, -6.85, 15.62], [-8.13, 1.35, 16.71], [-5.59, -1.35, 16.71], [-5.16, -4.88, 17.78], [-2.09, -1.97, 17.78], [-5.59, -1.35, 18.85], [-8.13, 1.35, 18.85], [-6.86, 0.0, 19.94], [-6.66, 3.42, 21.52], [-3.43, 0.0, 21.52], [-3.63, -3.42, 23.11], [-4.91, -2.1, 24.2], [-8.83, 2.11, 24.23], [-1.53, -1.4, 25.38], [-5.73, -5.45, 25.42], [-8.84, 2.13, 26.36], [-4.9, -2.09, 26.33], [-3.64, -3.4, 27.44], [-6.56, 3.58, 29.14], [-6.66, 3.43, 6.76], [-10.88, -10.27, 8.14], [-4.51, 4.76, 9.22], [-9.61, -11.61, 9.22], [-8.82, -8.26, 10.3], [-5.29, 1.41, 10.3], [-9.59, -11.6, 11.36], [-4.53, 4.75, 11.36], [-3.23, 3.42, 12.45], [-3.43, 0.0, 14.04], [-6.66, 3.42, 14.04], [-6.86, 0.0, 15.62], [-1.27, 1.35, 16.71], [-5.2, 5.5, 16.71], [-4.77, 1.97, 17.78], [-9.34, -8.82, 17.78], [-5.2, 5.5, 18.85], [-1.27, 1.35, 18.85], [-0.0, 0.0, 19.94], [-7.45, -10.27, 21.52], [-10.68, -6.85, 21.52], [-10.88, -10.27, 23.11], [-4.51, 4.74, 24.21], [-9.6, -11.6, 24.19], [-8.77, -8.25, 25.39], [-5.34, 1.41, 25.39], [-9.62, -11.61, 26.33], [-12.11, -8.95, 26.34], [-10.85, -10.28, 27.42], [-7.33, -10.7, 29.15], [-7.45, -10.27, 6.76], [-10.49, -3.42, 8.14], [-5.3, -8.94, 9.22], [-9.22, -4.76, 9.22], [-8.43, -1.41, 10.3], [-12.55, -5.44, 10.3], [-9.2, -4.75, 11.36], [-5.32, -8.95, 11.36], [-10.49, -3.42, 12.45], [-10.68, -6.85, 14.04], [-7.45, -10.27, 14.04], [0.0, 0.0, 15.62], [-8.52, -5.5, 16.71], [-5.98, -8.2, 16.71], [-12.02, -4.88, 17.78], [-8.95, -1.97, 17.78], [-5.98, -8.2, 18.85], [-8.52, -5.5, 18.85], [-7.25, -6.85, 19.94], [-7.06, -3.42, 21.52], [-3.82, -6.85, 21.52], [-10.49, -3.42, 23.11], [-5.3, -8.95, 24.2], [-9.2, -4.74, 24.2], [-8.42, -1.39, 25.37], [-12.58, -5.46, 25.31], [-9.23, -4.75, 26.33], [-5.33, -8.98, 26.33], [-10.52, -3.45, 27.41], [-7.29, -3.09, 29.14], [-3.42, -3.49, 39.9], [-1.39, 0.9, 41.02], [-3.33, -0.83, 40.59], [-7.82, 4.3, 41.24], [-3.72, 1.47, 39.09], [-3.51, -1.08, 38.07], [-7.82, 3.93, 37.86], [-9.29, -11.69, 37.56], [-1.5, -0.52, 36.42], [-7.87, 3.88, 35.16], [-9.2, -11.77, 34.9], [-3.58, 0.11, 34.8], [-3.5, -2.31, 33.57], [-9.25, -11.63, 32.23], [-3.62, 0.36, 32.28], [-1.56, -1.38, 31.88], [-11.66, -3.49, 39.9], [-9.63, 0.9, 41.02], [-5.1, -7.68, 40.59], [-9.58, -2.55, 41.24], [-5.49, -5.38, 39.09], [-5.28, -7.93, 38.07], [-9.58, -2.92, 37.86], [-3.41, -4.84, 37.56], [-9.74, -0.52, 36.41], [-9.64, -2.97, 35.15], [-3.31, -4.93, 34.88], [-5.34, -6.74, 34.78], [-5.26, -9.15, 33.53], [-3.35, -4.8, 32.2], [-5.37, -6.5, 32.25], [-9.75, -1.42, 31.82], [-5.77, 3.35, 39.9], [-11.39, -5.95, 41.02], [-13.33, -7.68, 40.59], [-11.35, -9.4, 41.24], [-7.25, -12.22, 39.09], [-5.86, 5.77, 38.07], [-11.35, -9.77, 37.86], [-11.64, -4.84, 37.56], [-11.51, -7.37, 36.41], [-3.76, 3.89, 35.15], [-11.57, -4.92, 34.89], [-13.58, -6.73, 34.79], [-5.84, 4.56, 33.53], [-11.59, -4.8, 32.2], [-13.63, -6.5, 32.27], [-11.54, -8.26, 31.82], [-7.54, -3.49, 39.9], [-5.51, 0.9, 41.02], [-7.45, -0.83, 40.59], [-5.47, -2.55, 41.24], [-7.84, 1.47, 39.09], [-7.63, -1.08, 38.07], [-5.46, -2.92, 37.86], [-5.76, 2.01, 37.56], [-5.63, -0.52, 36.41], [-5.53, -2.97, 35.17], [-5.69, 1.94, 34.92], [-7.7, 0.11, 34.79], [-7.61, -2.29, 33.53], [-5.7, 2.04, 32.27], [-7.75, 0.34, 32.27], [-5.6, -1.4, 31.89], [-9.3, -10.34, 39.9], [-7.27, -5.95, 41.02], [-9.21, -7.68, 40.59], [-7.23, -9.4, 41.24], [-9.61, -5.38, 39.09], [-9.39, -7.93, 38.07], [-7.23, -9.77, 37.86], [-7.52, -4.84, 37.56], [-7.39, -7.37, 36.4], [-7.29, -9.82, 35.15], [-7.45, -4.91, 34.92], [-9.47, -6.73, 34.78], [-9.37, -9.15, 33.53], [-7.48, -4.83, 32.28], [-9.53, -6.51, 32.25], [-7.41, -8.22, 31.87]], "relaxed_positions_A": [[-7.06, -3.42, 6.76], [-3.63, -3.42, 8.14], [-4.9, -2.09, 9.22], [-8.82, 2.09, 9.22], [-1.57, -1.41, 10.3], [-5.69, -5.44, 10.3], [-8.8, 2.1, 11.36], [-4.92, -2.1, 11.36], [-3.63, -3.42, 12.45], [-3.82, -6.85, 14.04], [-7.06, -3.42, 14.04], [-7.25, -6.85, 15.62], [-8.13, 1.35, 16.71], [-5.59, -1.35, 16.71], [-5.16, -4.88, 17.78], [-2.09, -1.97, 17.78], [-5.59, -1.35, 18.85], [-8.13, 1.35, 18.85], [-6.86, 0.0, 19.94], [-6.66, 3.42, 21.52], [-3.43, 0.0, 21.52], [-3.63, -3.42, 23.11], [-4.95, -2.11, 24.2], [-8.8, 2.1, 24.23], [-1.57, -1.41, 25.34], [-5.7, -5.45, 25.39], [-8.83, 2.11, 26.36], [-4.91, -2.08, 26.34], [-3.65, -3.41, 27.45], [-6.68, 3.52, 29.01], [-6.66, 3.43, 6.76], [-10.88, -10.27, 8.14], [-4.51, 4.76, 9.22], [-9.61, -11.61, 9.22], [-8.82, -8.26, 10.3], [-5.29, 1.41, 10.3], [-9.59, -11.6, 11.36], [-4.53, 4.75, 11.36], [-3.23, 3.42, 12.45], [-3.43, 0.0, 14.04], [-6.66, 3.42, 14.04], [-6.86, 0.0, 15.62], [-1.27, 1.35, 16.71], [-5.2, 5.5, 16.71], [-4.77, 1.97, 17.78], [-9.34, -8.82, 17.78], [-5.2, 5.5, 18.85], [-1.27, 1.35, 18.85], [0.0, 0.0, 19.94], [-7.45, -10.27, 21.52], [-10.68, -6.85, 21.52], [-10.88, -10.27, 23.11], [-4.54, 4.74, 24.22], [-9.58, -11.61, 24.2], [-8.81, -8.26, 25.39], [-5.31, 1.41, 25.35], [-9.61, -11.63, 26.34], [-12.14, -8.95, 26.36], [-10.87, -10.29, 27.45], [-7.33, -10.71, 29.04], [-7.45, -10.27, 6.76], [-10.49, -3.42, 8.14], [-5.3, -8.94, 9.22], [-9.22, -4.76, 9.22], [-8.43, -1.41, 10.3], [-12.55, -5.44, 10.3], [-9.2, -4.75, 11.36], [-5.32, -8.95, 11.36], [-10.49, -3.42, 12.45], [-10.68, -6.85, 14.04], [-7.45, -10.27, 14.04], [0.0, 0.0, 15.62], [-8.52, -5.5, 16.71], [-5.98, -8.2, 16.71], [-12.02, -4.88, 17.78], [-8.95, -1.97, 17.78], [-5.98, -8.2, 18.85], [-8.52, -5.5, 18.85], [-7.25, -6.85, 19.94], [-7.06, -3.42, 21.52], [-3.82, -6.85, 21.52], [-10.49, -3.42, 23.11], [-5.34, -8.96, 24.21], [-9.17, -4.74, 24.2], [-8.45, -1.4, 25.33], [-12.55, -5.46, 25.29], [-9.22, -4.77, 26.34], [-5.33, -8.97, 26.34], [-10.52, -3.45, 27.42], [-7.25, -3.09, 28.99], [-3.4, -3.51, 39.89], [-1.37, 0.88, 41.01], [-3.31, -0.85, 40.59], [-7.79, 4.28, 41.24], [-3.7, 1.45, 39.09], [-3.49, -1.1, 38.06], [-7.79, 3.91, 37.85], [-9.26, -11.71, 37.55], [-1.46, -0.52, 36.45], [-7.88, 3.87, 35.17], [-9.06, -11.82, 34.89], [-3.54, 0.12, 34.84], [-3.49, -2.3, 33.62], [-9.29, -11.59, 32.21], [-3.67, 0.38, 32.36], [-1.58, -1.35, 31.9], [-11.63, -3.51, 39.89], [-9.6, 0.88, 41.01], [-5.07, -7.7, 40.59], [-9.56, -2.57, 41.24], [-5.47, -5.4, 39.09], [-5.25, -7.95, 38.06], [-9.56, -2.94, 37.85], [-3.38, -4.86, 37.55], [-9.69, -0.51, 36.45], [-9.65, -2.97, 35.17], [-3.2, -4.97, 34.87], [-5.3, -6.73, 34.82], [-5.24, -9.15, 33.61], [-3.38, -4.76, 32.16], [-5.42, -6.49, 32.34], [-9.79, -1.38, 31.86], [-5.75, 3.33, 39.89], [-11.37, -5.97, 41.01], [-13.3, -7.7, 40.59], [-11.32, -9.42, 41.24], [-7.23, -12.24, 39.09], [-5.84, 5.75, 38.06], [-11.32, -9.79, 37.85], [-11.62, -4.86, 37.55], [-11.46, -7.36, 36.46], [-3.77, 3.9, 35.17], [-11.45, -4.97, 34.88], [-13.53, -6.74, 34.83], [-5.84, 4.56, 33.6], [-11.61, -4.77, 32.18], [-13.68, -6.46, 32.35], [-11.62, -8.2, 31.84], [-7.52, -3.51, 39.89], [-5.49, 0.88, 41.01], [-7.42, -0.85, 40.59], [-5.44, -2.57, 41.24], [-7.82, 1.45, 39.09], [-7.6, -1.1, 38.06], [-5.44, -2.94, 37.85], [-5.73, 1.99, 37.55], [-5.58, -0.52, 36.45], [-5.54, -2.97, 35.17], [-5.55, 1.89, 34.91], [-7.66, 0.11, 34.83], [-7.6, -2.3, 33.61], [-5.73, 2.07, 32.24], [-7.79, 0.37, 32.35], [-5.66, -1.37, 31.91], [-9.28, -10.36, 39.89], [-7.25, -5.97, 41.01], [-9.19, -7.7, 40.59], [-7.21, -9.42, 41.24], [-9.58, -5.4, 39.09], [-9.37, -7.95, 38.06], [-7.21, -9.79, 37.85], [-7.5, -4.86, 37.55], [-7.34, -7.37, 36.45], [-7.29, -9.83, 35.17], [-7.32, -4.97, 34.91], [-9.43, -6.73, 34.83], [-9.35, -9.15, 33.62], [-7.51, -4.8, 32.24], [-9.57, -6.51, 32.34], [-7.44, -8.22, 31.9]], "largest_force_eV_per_A": 0.018}, "notes_on_the_results": {"warnings": ["Cs₂P₃'s bare levels, and so the dipole, are those of its partly filled plane, and may be far from a real surface's. So may the line-up, where the crystals hardly bond.", "The Fermi level has reached r²SCAN's own valence band, whose carriers hold it back, so the barriers are less sure. The edges are read just behind the relaxed atoms."]}, "run_times": ["structure search with the learned potential PET-MAD and D3 (170 atoms): 402 s on 16 vCPUs (AMD EPYC).", "r²SCAN+rVV10 potentials and edges of a bulk crystal in our DFT code (10 atoms): 7 s on 16 vCPUs (AMD EPYC).", "HSE06 band edges of a bulk crystal in our DFT code (10 atoms): 12 s on 16 vCPUs (Intel Xeon).", "r²SCAN+rVV10 relaxation of a slab in our DFT code, 3 runs (80 to 170 atoms): 119 to 1,864 s each on 16 vCPUs (Intel Xeon).", "r²SCAN+rVV10 single point of a slab in our DFT code, 3 runs (80 to 170 atoms): 89 to 487 s each on 16 vCPUs (Intel Xeon)."]}